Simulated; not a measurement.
{"subject": "Diffusion of the Al interstitial along the coincidence interface of NiAl(110) with Ta-terminated WC-type TaN(0001)", "series": ["Interstitials diffusing along the coincidence interface of NiAl(110) with Ta-terminated WC-type TaN(0001), in which the moving element changes", "Diffusion of the Al interstitial along interfaces of NiAl (CsCl type), in which the liner or cap changes"], "method": "Plane-wave PAW r²SCAN, at a cutoff of 510 eV, with no spin–orbit coupling, zero-point energy, tunnelling or entropy. The periodic cell has 296 sites and one defect, 11.8 Å from its images. Its size is fixed, as are the atoms at its second interface, 12.5 Å away through the NiAl and 11.0 Å on the other side. The perfect crystal's cell has 128 sites, and meshes that are about as dense. A learned potential proposed the defect's forms and the hops between them, some of several atoms at once, from 4.5 Å into the NiAl, where heights are negative, to 1.0 Å beyond the interface. An optimiser of ours then relaxed on r²SCAN's forces the forms that might be lowest, and the forms and saddles of the lowest routes, aiming at 0.03 eV/Å, on 3 k-points and with a Gaussian smearing of 0.25 eV. Those runs had no spin. Hops in which atoms pass from site to site in a ring round the cell, or that take an antisite about half its width from the rest of the defect, were left out. Each relaxed hop was traced from end to end, in steps that move no atom by more than about 1 Å, so a short one may have no points but its ends and its top. No frequencies were calculated. Each energy is a single point on 17 k-points, with a search for lower electronic states, extrapolated from a smearing of 0.15 eV. There the program solves a few k-points and interpolates to the rest, and the search's trials take a coarser mesh. The other methods are such single points on r²SCAN's deciding structures, on 17 k-points, scaled to their own volume of NiAl: PBEsol (480 eV, lengths × 0.9993) and RPBE (480 eV, lengths × 1.0186). Lengths, charges and moments are r²SCAN's. A route is a chain of hops that carries the defect on without end, at least partly along the named direction, and its migration barrier is its highest point over that defect's lowest form. Forms with Al on the other element's site, beside an extra atom of that, were sought too, and a barrier counts from one if it's lowest. Hops to them weren't sought systematically, though any that turned up count, and that atom wasn't followed away. The clean interface has the crystal's composition, and a strongly bound defect may mean that a real one doesn't. Each migration barrier counts from the lowest state in its own cell, so where the interface binds the mover it can have a higher one than the crystal and still carry more.", "known_errors": "In random cases without a gap, a second search, twice as hard and on another potential, changed the easiest direction's value by 0.03 eV on average (2% of the mean value), and by over 0.1 eV in 4 of 32, and the other direction's by 0.02 eV on average (1% of the mean value), and by over 0.1 eV in 3 of 32. In tests, mostly of metals' grain boundaries, a new search in a cell of about twice the area changed the easiest direction's value by 0.15 eV on average (8% of the mean value), and by over 0.1 eV in 7 of 12, and the other direction's by 0.13 eV on average (6% of the mean value), and by over 0.1 eV in 3 of 11. One ordered boundary or interface at 0 K isn't a real one, which is more disordered and has many routes.", "lab_check": "This sort missed its lab check, of activation energies along wires' interfaces. Differences between liners or caps were off by 0.39 eV, or 128% of their measured size. Real liners and caps are often amorphous, and ours are crystals.", "clean_interface": {"method": "r²SCAN", "surface_cells_of_wire_and_partner": [13, 20], "angle_between_their_shortest_lattice_vectors_deg": 16.1, "wire_strain_percent": 0, "partner_principal_strains_percent": [1.5, -0.6], "wire_thickness_A": 12.5, "partner_thickness_A": 11.0, "wire_atoms_in_a_full_layer": 26, "wire_atoms_added_at_the_interface": 0, "wires_outer_layers": [{"atoms": 26, "spacing_from_the_partners_first_layer_A": 2.31}], "pairs_across_the_interface": {"Al-N": {"shortest_A": 3.79}, "Al-Ta": {"shortest_A": 2.63, "within_3.49_A": {"pairs_per_nm2": 24.5, "mean_A": 2.92}}, "Ni-N": {"shortest_A": 3.62}, "Ni-Ta": {"shortest_A": 2.47, "within_3.53_A": {"pairs_per_nm2": 26.5, "mean_A": 2.9}}}, "work_of_separation_J_m2": 4.13, "work_of_parting_one_layer_within_the_wire_J_m2": 3.11, "found_by": "learned potentials' searches over translations and the number of the wire's formula units, with the lowest forms relaxed in r²SCAN. The orientation and termination were chosen, and the interface was kept sharp."}, "doubts": ["Some of these results are doubtful; see the notes after them."], "in_the_perfect_crystal": [{"defect": "the Al interstitial", "searched": {"PET-MAD": {"starts": 152, "forms": 9, "paths": 241}, "r²SCAN": {"forms": 5, "paths": 5, "further_tops_looked_at": 26}}, "forms": [{"form": "A", "antisites": ["Al on Ni"], "atoms_between_sites": ["Ni", "Ni"], "Al_atom_farthest_off_a_site": {"neighbours_A": {"Ni": [2.25, 2.65, 2.68, 2.83, 2.87, 2.87], "Al": [2.57, 2.57, 2.58, 2.58, 2.66, 2.66, 2.79, 2.79]}, "next_atom_beyond_those_A": 3.77, "Voronoi_volume_A3": 12.4, "from_the_nearest_Al_site_A": 2.39, "Bader_charge_e": 0.84}, "host_atoms_well_off_their_sites": 3, "over_the_lowest_form_eV": {"r²SCAN": 0.0}}, {"form": "B", "atoms_between_sites": ["Al", "Al"], "Al_atom_farthest_off_a_site": {"neighbours_A": {"Ni": [2.16, 2.16, 2.53, 2.53, 2.53, 2.53], "Al": [2.24, 2.44, 2.44]}, "next_atom_beyond_those_A": 2.87, "Voronoi_volume_A3": 10.5, "from_the_nearest_Al_site_A": 1.12}, "host_atoms_well_off_their_sites": 2, "over_the_lowest_form_eV": {"r²SCAN": 0.22}}, {"form": "C", "antisites": ["Al on Ni"], "atoms_between_sites": ["Ni", "Ni"], "Al_atom_farthest_off_a_site": {"neighbours_A": {"Al": [2.56, 2.56, 2.63, 2.63, 2.63, 2.63, 2.7, 2.7], "Ni": [2.67, 2.67, 2.68, 2.94, 2.95, 2.95, 2.96]}, "next_atom_beyond_those_A": 4.06, "Voronoi_volume_A3": 13.0, "from_the_nearest_Al_site_A": 2.32}, "host_atoms_well_off_their_sites": 3, "over_the_lowest_form_eV": {"r²SCAN": 0.35}}, {"form": "D", "antisites": ["Al on Ni"], "atoms_between_sites": ["Ni", "Ni"], "Al_atom_farthest_off_a_site": {"neighbours_A": {"Al": [2.61, 2.61, 2.61, 2.61, 2.61, 2.61, 2.61, 2.61], "Ni": [2.76, 2.77, 2.79, 2.8, 2.84, 2.84]}, "next_atom_beyond_those_A": 4.05, "Voronoi_volume_A3": 12.8, "from_the_nearest_Al_site_A": 2.45, "Bader_charge_e": 0.05}, "host_atoms_well_off_their_sites": 3, "over_the_lowest_form_eV": {"r²SCAN": 0.42}}, {"form": "E", "antisites": ["Al on Ni"], "atoms_between_sites": ["Ni", "Ni"], "Al_atom_farthest_off_a_site": {"neighbours_A": {"Al": [2.6, 2.6, 2.6, 2.6, 2.61, 2.61, 2.61, 2.61], "Ni": [2.65, 2.65, 2.81, 2.81, 2.83, 2.84]}, "next_atom_beyond_those_A": 4.06, "Voronoi_volume_A3": 12.6, "from_the_nearest_Al_site_A": 2.48, "Bader_charge_e": 0.61}, "host_atoms_well_off_their_sites": 3, "over_the_lowest_form_eV": {"r²SCAN": 0.46}}], "main_hops": [{"hop": 1, "between_forms": ["B", "B"], "atoms_that_move_A": [["Al", 1.69], ["Al", 0.98], ["Al", 0.98]], "Al_at_the_top": {"neighbours_A": {"Ni": [2.07, 2.3, 2.37, 2.56], "Al": [2.27, 2.38, 2.57, 2.7]}, "next_atom_beyond_those_A": 2.73, "Voronoi_volume_A3": 10.9}, "top_over_its_two_ends_eV": {"r²SCAN": [0.15, 0.15]}, "top_over_the_lowest_form_eV": {"r²SCAN": 0.37}}], "lowest_route_in_any_direction": {"hops_in_a_repeat": 2, "repeat_A": 5.73, "highest_hop": 1, "migration_barrier_eV": {"r²SCAN": 0.37, "PBEsol": 0.33, "RPBE": 0.29}}}], "at_the_interface": [{"defect": "the Al interstitial", "searched": {"PET-MAD": {"starts": 396, "forms": 76, "paths": 1169}, "r²SCAN": {"forms": 14, "paths": 11, "further_tops_looked_at": 3}}, "forms": [{"form": "A", "atoms_between_sites": ["Al", "Al", "Al", "Al", "Ni", "Ni", "Ni"], "Al_atom_farthest_off_a_site": {"height_A": -1.05, "neighbours_A": {"Ni": [2.27, 2.4, 2.41, 2.53, 2.87], "Al": [2.53, 2.61, 2.79], "Ta": [2.7, 2.8]}, "next_atom_beyond_those_A": 2.97, "Voronoi_volume_A3": 12.7, "from_the_nearest_Al_site_A": 1.47}, "host_atoms_well_off_their_sites": 6, "over_the_lowest_form_eV": {"r²SCAN": 0.0}}, {"form": "B", "atoms_between_sites": ["Al", "Al", "Ni", "Ni"], "Al_atom_farthest_off_a_site": {"height_A": -1.07, "neighbours_A": {"Ni": [2.24, 2.27, 2.64, 2.74], "Al": [2.45, 2.56, 2.81], "Ta": [2.76]}, "next_atom_beyond_those_A": 2.84, "Voronoi_volume_A3": 13.0, "from_the_nearest_Al_site_A": 1.26}, "host_atoms_well_off_their_sites": 4, "over_the_lowest_form_eV": {"r²SCAN": 0.09}}, {"form": "C", "antisites": ["Al on Ni"], "atoms_between_sites": ["Al", "Ni", "Ni", "Ni"], "Al_atom_farthest_off_a_site": {"height_A": -1.1, "neighbours_A": {"Ni": [2.25, 2.44, 2.61], "Al": [2.51, 2.59, 2.73, 2.88], "Ta": [2.72, 2.84]}, "next_atom_beyond_those_A": 2.94, "Voronoi_volume_A3": 13.6, "from_the_nearest_Al_site_A": 2.08}, "host_atoms_well_off_their_sites": 3, "over_the_lowest_form_eV": {"r²SCAN": 0.24}}, {"form": "D", "atoms_between_sites": ["Al", "Al", "Ni"], "Al_atom_farthest_off_a_site": {"height_A": -0.99, "neighbours_A": {"Ni": [2.2, 2.24, 2.56, 2.74], "Al": [2.35, 2.53, 2.71], "Ta": [2.7, 2.76, 2.86]}, "next_atom_beyond_those_A": 3.2, "Voronoi_volume_A3": 12.3, "from_the_nearest_Al_site_A": 1.62}, "host_atoms_well_off_their_sites": 2, "over_the_lowest_form_eV": {"r²SCAN": 0.34}}, {"form": "E", "atoms_between_sites": ["Al", "Al", "Ni"], "Al_atom_farthest_off_a_site": {"height_A": -1.03, "neighbours_A": {"Ni": [2.22, 2.29, 2.59, 2.7], "Al": [2.35, 2.53, 2.67], "Ta": [2.69, 2.8]}, "next_atom_beyond_those_A": 2.93, "Voronoi_volume_A3": 12.5, "from_the_nearest_Al_site_A": 1.69}, "host_atoms_well_off_their_sites": 2, "over_the_lowest_form_eV": {"r²SCAN": 0.45}}, {"form": "F", "antisites": ["Al on Ni"], "atoms_between_sites": ["Al", "Ni", "Ni", "Ni"], "Al_atom_farthest_off_a_site": {"height_A": -1.02, "neighbours_A": {"Ni": [2.38, 2.71, 2.81, 2.82], "Al": [2.62, 2.63, 2.75, 2.75, 2.76], "Ta": [2.77, 2.8, 2.82]}, "next_atom_beyond_those_A": 3.19, "Voronoi_volume_A3": 14.2, "from_the_nearest_Al_site_A": 2.33}, "host_atoms_well_off_their_sites": 4, "over_the_lowest_form_eV": {"r²SCAN": 0.49}}, {"form": "G", "antisites": ["Al on Ni"], "atoms_between_sites": ["Ni", "Ni"], "Al_atom_farthest_off_a_site": {"height_A": -1.04, "neighbours_A": {"Ni": [2.16, 2.62, 2.69], "Al": [2.44, 2.48, 2.57], "Ta": [2.74, 2.78, 2.87]}, "next_atom_beyond_those_A": 2.89, "Voronoi_volume_A3": 13.2, "from_the_nearest_Al_site_A": 2.05}, "host_atoms_well_off_their_sites": 2, "over_the_lowest_form_eV": {"r²SCAN": 0.55}}, {"form": "H", "antisites": ["Al on Ni"], "atoms_between_sites": ["Al", "Ni", "Ni"], "Al_atom_farthest_off_a_site": {"height_A": -1.01, "neighbours_A": {"Ni": [2.49, 2.62, 2.93, 3.17], "Al": [2.58, 2.61, 2.69, 2.72, 2.72, 2.79], "Ta": [2.73, 2.76, 2.85]}, "next_atom_beyond_those_A": 3.66, "Voronoi_volume_A3": 14.0, "from_the_nearest_Al_site_A": 2.17}, "host_atoms_well_off_their_sites": 3, "over_the_lowest_form_eV": {"r²SCAN": 0.61}}, {"form": "I", "antisites": ["Al on Ni"], "atoms_between_sites": ["Ni", "Ni"], "Al_atom_farthest_off_a_site": {"height_A": -1.06, "neighbours_A": {"Ni": [2.18, 2.67, 2.69], "Al": [2.44, 2.5, 2.57, 2.85, 2.88], "Ta": [2.73, 2.8]}, "next_atom_beyond_those_A": 2.9, "Voronoi_volume_A3": 13.2, "from_the_nearest_Al_site_A": 2.11}, "host_atoms_well_off_their_sites": 3, "over_the_lowest_form_eV": {"r²SCAN": 0.81}}, {"form": "J", "antisites": ["Al on Ni"], "atoms_between_sites": ["Ni"], "Al_atom_farthest_off_a_site": {"height_A": -1.12, "neighbours_A": {"Ni": [2.26, 2.54, 2.87, 2.91], "Al": [2.57, 2.63, 2.63, 2.74, 2.91, 2.95], "Ta": [2.69, 2.92, 3.08]}, "next_atom_beyond_those_A": 3.54, "Voronoi_volume_A3": 14.0, "from_the_nearest_Al_site_A": 2.38}, "host_atoms_well_off_their_sites": 2, "over_the_lowest_form_eV": {"r²SCAN": 0.87}}], "main_hops": [{"hop": 1, "between_forms": ["A", "I"], "atoms_that_move_A": [["Al", 1.74], ["Al", 1.7], ["Al", 1.61], ["Ni", 1.55], ["Ni", 1.37], ["Ni", 1.2], ["Al", 1.13], ["Ni", 1.12]], "Al_at_the_top": {"height_A": -1.44, "neighbours_A": {"Ni": [2.22, 2.32, 2.46, 2.49, 2.56], "Al": [2.39, 2.49, 2.59], "Ta": [2.7]}, "next_atom_beyond_those_A": 3.12, "Voronoi_volume_A3": 12.2}, "top_over_its_two_ends_eV": {"r²SCAN": [1.18, 0.37]}, "top_over_the_lowest_form_eV": {"r²SCAN": 1.18}}, {"hop": 2, "between_forms": ["I", "E"], "atoms_that_move_A": [["Al", 1.61], ["Ni", 1.47], ["Al", 1.45], ["Ni", 1.19], ["Ni", 0.9], ["Al", 0.87], ["Ni", 0.81]], "Al_at_the_top": {"height_A": -1.02, "neighbours_A": {"Ni": [2.23, 2.33, 2.54], "Al": [2.41, 2.54, 2.57], "Ta": [2.67, 2.7]}, "next_atom_beyond_those_A": 2.9, "Voronoi_volume_A3": 12.8}, "top": "A saddle that converged only to 0.25 eV/Å.", "top_over_its_two_ends_eV": {"r²SCAN": [0.42, 0.78]}, "top_over_the_lowest_form_eV": {"r²SCAN": 1.23}}, {"hop": 3, "between_forms": ["J", "D"], "atoms_that_move_A": [["Ni", 1.8], ["Al", 1.32]], "Ni_at_the_top": {"height_A": -1.04, "neighbours_A": {"Al": [2.13, 2.18, 2.23, 2.65], "Ni": [2.43, 2.55], "Ta": [2.56]}, "next_atom_beyond_those_A": 2.9, "Voronoi_volume_A3": 12.0}, "top_over_its_two_ends_eV": {"r²SCAN": [0.59, 1.11]}, "top_over_the_lowest_form_eV": {"r²SCAN": 1.46}}, {"hop": 4, "between_forms": ["E", "J"], "atoms_that_move_A": [["Ni", 2.25], ["Al", 1.97], ["Al", 1.66], ["Ni", 1.26], ["Al", 0.85]], "Ni_at_the_top": {"height_A": -0.9, "neighbours_A": {"Al": [2.15, 2.16, 2.25], "Ta": [2.36], "Ni": [2.43, 2.45]}, "next_atom_beyond_those_A": 2.83, "Voronoi_volume_A3": 11.7}, "top_over_its_two_ends_eV": {"r²SCAN": [1.27, 0.85]}, "top_over_the_lowest_form_eV": {"r²SCAN": 1.72}}], "lowest_route_along_[001]": {"hops_in_a_repeat": 6, "repeat_A": {"[001]": 8.59, "[1-10]": 8.1}, "highest_hop": 4, "migration_barrier_eV": {"r²SCAN": 1.72, "PBEsol": 1.69, "RPBE": 1.59}}, "lowest_route_along_[1-10]": {"hops_in_a_repeat": 6, "repeat_A": {"[001]": 8.59, "[1-10]": 8.1}, "highest_hop": 4, "migration_barrier_eV": {"r²SCAN": 1.72, "PBEsol": 1.69, "RPBE": 1.59}}}], "result": {"in the perfect crystal": {"migration_barrier_eV": {"r²SCAN": 0.37, "PBEsol": 0.33, "RPBE": 0.29}}, "along [001]": {"migration_barrier_eV": {"r²SCAN": 1.72, "PBEsol": 1.69, "RPBE": 1.59}}, "along [1-10]": {"migration_barrier_eV": {"r²SCAN": 1.72, "PBEsol": 1.69, "RPBE": 1.59}}, "segregation_energy_eV_negative_if_bound": {"r²SCAN": -3.47, "PBEsol": -3.49, "RPBE": -3.33}, "easiest_top_over_the_lowest_state_in_the_perfect_crystal_eV": {"r²SCAN": -1.75, "PBEsol": -1.8, "RPBE": -1.74}, "easiest_direction_less_the_perfect_crystal_eV": {"r²SCAN": 1.35, "PBEsol": 1.36, "RPBE": 1.3}, "agreement": "The methods agree on the sign. In r²SCAN, PBEsol and RPBE the migration barrier is higher along the interface. They span 0.06 eV, or 4% of the largest.", "with_the_segregation_energy_counted": {"about": "That difference plus the segregation energy is the change in the activation energy of the flux that this defect carries, while it's dilute and in equilibrium with the perfect crystal. A strongly bound one soon fills its sites, and then gains less. Another defect may carry more.", "easiest_direction_less_the_perfect_crystal_eV": {"r²SCAN": -2.12, "PBEsol": -2.13, "RPBE": -2.03}, "agreement": "The methods agree on the sign. In r²SCAN, PBEsol and RPBE that flux has a lower activation energy along the interface. They span 0.10 eV, or 5% of the largest."}, "log10_rates": {"about": "The common logarithm of (kT/h) exp(−E/kT), per second, with that migration barrier as E. The prefactor is assumed, and entropies and correlation are left out, so it may be off by a few powers of ten. It's for a defect that is already there.", "at_100_C": {"easiest direction": {"r²SCAN": -10.3, "PBEsol": -9.9, "RPBE": -8.6, "spread": 1.7}, "perfect crystal": {"r²SCAN": 7.9, "PBEsol": 8.4, "RPBE": 9.0, "spread": 1.1}}, "at_400_C": {"easiest direction": {"r²SCAN": 0.3, "PBEsol": 0.5, "RPBE": 1.2, "spread": 0.9}, "perfect crystal": {"r²SCAN": 10.4, "PBEsol": 10.7, "RPBE": 11.0, "spread": 0.6}}}}, "structures": {"of": "the Al interstitial, at the interface, relaxed in r²SCAN", "cell_A": [[-8.5906, 8.0993, 0.0], [-5.7271, -12.149, 0.0], [-0.0582, 0.4346, 23.472]], "interface_at_z_A": 11.74, "symbols": "Ni Ni Ni Ni Ni Ni Ni Ni Ni Ni Ni Ni Ni N N N N N N N N N N N N N N N N N N N N Ta Ta Ta Ta Ta Ta Ta Ta Ta Ta Ta Ta Ta Ta Ta Ta Ta Ta Ta Ta Al Al Al Al Al Al Al Al Al Al Al Al Al Ni Ni Ni Ni Ni Ni Ni Ni Ni Ni Ni Ni Ni Ni Ni Ni Ni Ni Ni Ni Ni Ni Ni Ni Ni Ni Ni Ni Ni Ni Ni Ni Ni Ni Ni Ni Ni Ni Ni Ni Ni Ni Ni Ni Ni Ni Ni Ni Ni Ni Ni Ni Ni Ni Ni Ni Ni Ni Ni Ni Ni Ni Ni Ni Ni Ta Ta Ta Ta Ta Ta Ta Ta Ta Ta Ta Ta Ta Ta Ta Ta Ta Ta Ta Ta N N N N N N N N N N N N N N N N N N N N Ta Ta Ta Ta Ta Ta Ta Ta Ta Ta Ta Ta Ta Ta Ta Ta Ta Ta Ta Ta N N N N N N N N N N N N N N N N N N N N Ta Ta Ta Ta Ta Ta Ta Ta Ta Ta Ta Ta Ta Ta Ta Ta Ta Ta Ta Ta Al Al Al Al Al Al Al Al Al Al Al Al Al Al Al Al Al Al Al Al Al Al Al Al Al Al Al Al Al Al Al Al Al Al Al Al Al Al Al Al Al Al Al Al Al Al Al Al Al Al Al Al Al Al Al Al Al Al Al Al Al Al Al Al Al Al", "lowest_form_A": [[2.24, 0.24, 0.31], [2.59, 3.9, 0.33], [5.13, -3.79, 0.32], [5.72, 0.19, 0.23], [5.4, 4.26, 0.3], [5.15, 8.22, 0.25], [7.6, -4.04, 0.21], [8.22, -0.26, 0.26], [8.16, 4.39, 0.48], [8.35, 8.36, 0.34], [10.76, -0.13, 0.26], [10.86, 3.87, 0.51], [13.75, 3.96, 0.28], [4.22, 6.55, 20.05], [7.08, 7.33, 20.07], [3.52, 3.7, 20.08], [6.37, 4.5, 20.1], [9.24, 5.31, 20.11], [2.79, 0.86, 20.07], [5.66, 1.66, 20.1], [8.54, 2.48, 20.09], [11.43, 3.31, 20.09], [7.81, 10.17, 20.08], [4.94, -1.16, 20.11], [7.82, -0.34, 20.09], [10.7, 0.48, 20.05], [4.97, 9.37, 20.08], [9.96, 8.14, 20.08], [7.13, -3.19, 20.1], [9.97, -2.36, 20.05], [12.12, 6.14, 20.08], [9.26, -5.2, 20.05], [5.68, 12.22, 20.07], [3.76, 8.17, 21.52], [6.63, 8.91, 21.55], [3.02, 5.34, 21.52], [5.82, 6.12, 21.52], [8.69, 6.94, 21.54], [2.3, 2.49, 21.53], [5.16, 3.28, 21.54], [8.04, 4.05, 21.6], [10.93, 4.97, 21.6], [1.61, -0.35, 21.52], [4.39, 0.44, 21.56], [7.35, 1.25, 21.55], [10.27, 2.1, 21.53], [13.14, 2.91, 21.53], [3.75, -2.44, 21.5], [6.64, -1.56, 21.6], [9.51, -0.69, 21.48], [5.93, -4.38, 21.54], [8.85, -3.58, 21.54], [8.06, -6.39, 21.52], [3.98, 1.94, 0.38], [3.86, 6.14, 0.37], [6.63, -1.96, 0.76], [6.76, 2.29, 0.41], [6.88, 6.43, 0.41], [6.65, 10.15, 0.38], [9.5, -2.37, 0.36], [9.32, 2.02, 0.49], [9.72, 6.19, 0.52], [3.87, -1.6, 0.38], [12.14, 1.88, 0.44], [12.32, 5.94, 0.4], [9.38, -5.87, 0.36], [2.39, 2.08, 2.32], [10.93, -2.05, 2.35], [5.18, -1.93, 2.58], [5.35, 2.13, 2.43], [5.29, 6.18, 2.37], [5.19, 10.18, 2.39], [8.15, -2.01, 2.54], [8.09, 2.13, 2.54], [8.16, 6.2, 2.49], [2.43, -1.89, 2.38], [10.86, 2.04, 2.51], [10.97, 6.1, 2.52], [8.01, -6.05, 2.38], [2.39, 4.1, 4.36], [10.95, 0.1, 4.44], [5.23, 0.07, 4.48], [5.24, 4.15, 4.46], [5.24, 8.19, 4.38], [13.83, 4.12, 4.39], [8.1, 0.07, 4.5], [8.08, 4.14, 4.53], [8.1, 8.16, 4.44], [2.37, 0.09, 4.38], [10.96, 4.11, 4.52], [5.22, -3.96, 4.51], [8.09, -3.96, 4.44], [10.94, -1.86, 6.49], [11.02, 2.15, 6.48], [5.18, 2.12, 6.49], [5.19, 6.15, 6.44], [5.3, 10.19, 6.48], [8.1, -5.99, 6.34], [8.04, 2.11, 6.54], [8.12, 6.14, 6.53], [2.34, -1.95, 6.5], [2.39, 2.14, 6.38], [10.97, 6.17, 6.47], [5.22, -1.95, 6.52], [8.1, -1.9, 6.54], [11.01, 0.26, 8.41], [11.07, 4.15, 8.5], [5.15, 4.12, 8.51], [5.23, 8.07, 8.45], [13.94, 4.19, 8.49], [8.18, -3.86, 8.5], [8.1, 4.15, 8.62], [8.03, 8.12, 8.52], [2.31, 0.12, 8.47], [2.29, 4.22, 8.42], [5.35, -3.96, 8.56], [4.98, 0.12, 8.65], [8.09, 0.15, 8.47], [11.46, 1.95, 10.64], [11.06, 6.19, 10.6], [4.72, 6.39, 10.71], [5.78, 11.03, 10.8], [7.77, -5.68, 10.44], [8.13, -1.54, 10.61], [8.56, 5.67, 10.78], [7.78, 9.61, 10.75], [3.12, 1.63, 10.78], [10.39, -2.52, 10.76], [5.27, -1.92, 10.68], [5.38, 2.23, 10.6], [7.83, 2.58, 10.74], [3.8, 8.15, 12.98], [6.63, 8.98, 12.95], [3.09, 5.34, 12.91], [5.96, 6.13, 12.94], [8.75, 6.98, 12.93], [2.35, 2.53, 12.9], [5.21, 3.32, 12.89], [8.04, 4.11, 12.92], [10.88, 4.92, 12.89], [1.66, -0.37, 12.87], [4.54, 0.48, 12.84], [7.35, 1.26, 12.89], [10.16, 2.04, 12.88], [13.04, 2.8, 12.91], [3.78, -2.38, 12.9], [6.65, -1.61, 12.87], [9.51, -0.82, 12.89], [5.84, -4.4, 12.87], [8.75, -3.58, 12.84], [8.03, -6.46, 12.83], [4.27, 6.53, 14.39], [7.12, 7.35, 14.41], [3.54, 3.7, 14.36], [6.41, 4.5, 14.39], [9.25, 5.32, 14.36], [2.83, 0.87, 14.31], [5.68, 1.68, 14.34], [8.53, 2.48, 14.35], [11.38, 3.28, 14.34], [7.83, 10.18, 14.36], [4.97, -1.16, 14.33], [7.83, -0.37, 14.34], [10.68, 0.45, 14.36], [4.96, 9.37, 14.4], [9.97, 8.17, 14.37], [7.1, -3.19, 14.34], [9.98, -2.39, 14.34], [12.1, 6.12, 14.32], [9.23, -5.22, 14.32], [5.67, 12.18, 14.31], [3.76, 8.15, 15.8], [6.63, 8.97, 15.8], [3.05, 5.32, 15.78], [5.92, 6.13, 15.8], [8.78, 6.94, 15.8], [2.33, 2.48, 15.76], [5.2, 3.29, 15.78], [8.06, 4.1, 15.79], [10.92, 4.91, 15.78], [1.62, -0.34, 15.76], [4.48, 0.46, 15.76], [7.34, 1.26, 15.77], [10.2, 2.08, 15.77], [13.07, 2.9, 15.78], [3.77, -2.37, 15.78], [6.63, -1.57, 15.77], [9.49, -0.76, 15.76], [5.92, -4.4, 15.77], [8.77, -3.6, 15.75], [8.06, -6.43, 15.74], [4.24, 6.53, 17.23], [7.11, 7.34, 17.24], [3.53, 3.69, 17.22], [6.39, 4.5, 17.23], [9.26, 5.32, 17.23], [2.81, 0.86, 17.2], [5.67, 1.67, 17.22], [8.54, 2.48, 17.23], [11.4, 3.3, 17.22], [7.82, 10.18, 17.22], [4.96, -1.16, 17.22], [7.81, -0.36, 17.22], [10.68, 0.46, 17.21], [4.96, 9.38, 17.23], [9.97, 8.15, 17.22], [7.1, -3.18, 17.21], [9.96, -2.38, 17.2], [12.12, 6.13, 17.21], [9.25, -5.21, 17.2], [5.68, 12.21, 17.2], [3.76, 8.16, 18.65], [6.63, 8.96, 18.66], [3.04, 5.32, 18.65], [5.91, 6.12, 18.67], [8.77, 6.93, 18.67], [2.33, 2.49, 18.64], [5.19, 3.29, 18.66], [8.06, 4.1, 18.68], [10.92, 4.92, 18.68], [1.62, -0.35, 18.65], [4.48, 0.46, 18.66], [7.34, 1.27, 18.67], [10.21, 2.09, 18.66], [13.07, 2.9, 18.66], [3.76, -2.38, 18.66], [6.63, -1.56, 18.68], [9.49, -0.75, 18.64], [5.91, -4.4, 18.66], [8.77, -3.58, 18.64], [8.06, -6.42, 18.64], [3.88, 4.11, 2.37], [12.35, 0.02, 2.38], [6.72, 0.09, 2.47], [6.7, 4.19, 2.45], [6.7, 8.23, 2.38], [0.91, 0.06, 2.35], [9.51, 0.01, 2.42], [9.51, 4.12, 2.52], [9.56, 8.21, 2.45], [3.86, 0.13, 2.4], [12.36, 4.04, 2.42], [6.61, -4.01, 2.46], [9.49, -4.06, 2.38], [3.79, 6.16, 4.39], [12.41, 2.09, 4.45], [6.65, 2.11, 4.51], [6.66, 6.17, 4.47], [6.68, 10.2, 4.41], [0.94, 2.1, 4.36], [9.51, 2.11, 4.54], [9.53, 6.15, 4.51], [3.76, -1.94, 4.51], [3.82, 2.1, 4.39], [6.66, -6.0, 4.45], [6.67, -1.94, 4.51], [9.56, -1.95, 4.47], [3.83, 8.2, 6.43], [12.45, 4.14, 6.47], [6.64, 4.13, 6.52], [6.67, 8.16, 6.46], [0.95, 0.08, 6.41], [9.53, -3.92, 6.4], [9.53, 4.14, 6.54], [9.52, 8.17, 6.54], [3.77, 0.08, 6.48], [3.76, 4.17, 6.44], [6.7, -3.94, 6.5], [6.6, 0.1, 6.54], [9.53, 0.14, 6.49], [12.52, 2.17, 8.49], [6.69, -5.97, 8.4], [6.61, 6.09, 8.42], [6.68, 10.18, 8.59], [0.9, 2.18, 8.26], [9.54, -1.79, 8.57], [9.57, 6.15, 8.56], [3.76, -2.05, 8.51], [3.72, 2.17, 8.49], [3.72, 6.16, 8.48], [6.64, -1.82, 8.55], [6.63, 2.13, 8.54], [9.55, 2.18, 8.48], [12.48, 4.26, 10.55], [6.91, -3.58, 10.54], [0.98, 0.88, 10.51], [9.79, -4.65, 10.49], [9.11, 0.69, 10.61], [9.68, 8.13, 10.56], [3.35, -0.61, 10.6], [3.74, 4.06, 10.54], [2.73, 7.62, 10.63], [6.45, 0.15, 10.55], [6.42, 4.52, 10.6], [9.84, 3.78, 10.58], [5.0, 8.91, 10.68], [7.01, 7.38, 10.65]], "top_of_the_easiest_route_A": [[2.24, 0.24, 0.31], [2.59, 3.9, 0.33], [5.13, -3.79, 0.32], [5.72, 0.19, 0.23], [5.4, 4.26, 0.3], [5.15, 8.22, 0.25], [7.6, -4.04, 0.21], [8.22, -0.26, 0.26], [8.16, 4.39, 0.48], [8.35, 8.36, 0.34], [10.76, -0.13, 0.26], [10.86, 3.87, 0.51], [13.75, 3.96, 0.28], [4.22, 6.55, 20.05], [7.08, 7.33, 20.07], [3.52, 3.7, 20.08], [6.37, 4.5, 20.1], [9.24, 5.31, 20.11], [2.79, 0.86, 20.07], [5.66, 1.66, 20.1], [8.54, 2.48, 20.09], [11.43, 3.31, 20.09], [7.81, 10.17, 20.08], [4.94, -1.16, 20.11], [7.82, -0.34, 20.09], [10.7, 0.48, 20.05], [4.97, 9.37, 20.08], [9.96, 8.14, 20.08], [7.13, -3.19, 20.1], [9.97, -2.36, 20.05], [12.12, 6.14, 20.08], [9.26, -5.2, 20.05], [5.68, 12.22, 20.07], [3.76, 8.17, 21.52], [6.63, 8.91, 21.55], [3.02, 5.34, 21.52], [5.82, 6.12, 21.52], [8.69, 6.94, 21.54], [2.3, 2.49, 21.53], [5.16, 3.28, 21.54], [8.04, 4.05, 21.6], [10.93, 4.97, 21.6], [1.61, -0.35, 21.52], [4.39, 0.44, 21.56], [7.35, 1.25, 21.55], [10.27, 2.1, 21.53], [13.14, 2.91, 21.53], [3.75, -2.44, 21.5], [6.64, -1.56, 21.6], [9.51, -0.69, 21.48], [5.93, -4.38, 21.54], [8.85, -3.58, 21.54], [8.06, -6.39, 21.52], [3.98, 1.94, 0.38], [3.86, 6.14, 0.37], [6.63, -1.96, 0.76], [6.76, 2.29, 0.41], [6.88, 6.43, 0.41], [6.65, 10.15, 0.38], [9.5, -2.37, 0.36], [9.32, 2.02, 0.49], [9.72, 6.19, 0.52], [3.87, -1.6, 0.38], [12.14, 1.88, 0.44], [12.32, 5.94, 0.4], [9.38, -5.87, 0.36], [2.4, 2.1, 2.34], [10.94, -2.03, 2.35], [5.22, -1.9, 2.58], [5.37, 2.16, 2.43], [5.31, 6.2, 2.35], [5.2, 10.19, 2.36], [8.17, -1.98, 2.54], [8.12, 2.18, 2.54], [8.2, 6.23, 2.46], [2.44, -1.86, 2.37], [10.87, 2.08, 2.5], [11.01, 6.15, 2.51], [8.03, -6.04, 2.39], [2.43, 4.15, 4.4], [10.98, 0.14, 4.38], [5.3, 0.13, 4.46], [5.32, 4.18, 4.46], [5.28, 8.23, 4.29], [13.82, 4.16, 4.41], [8.15, 0.1, 4.48], [8.14, 4.2, 4.55], [8.15, 8.23, 4.37], [2.38, 0.16, 4.37], [10.99, 4.17, 4.52], [5.26, -3.88, 4.5], [8.12, -3.89, 4.49], [11.09, -1.88, 6.43], [11.07, 2.16, 6.43], [5.32, 2.16, 6.5], [5.32, 6.22, 6.41], [5.26, 10.32, 6.41], [8.11, -5.87, 6.45], [8.13, 2.15, 6.56], [8.11, 6.22, 6.47], [2.38, -1.81, 6.46], [2.4, 2.21, 6.4], [11.03, 6.28, 6.45], [5.24, -1.84, 6.55], [8.17, -1.86, 6.54], [11.19, 0.17, 8.31], [10.85, 4.33, 8.84], [5.36, 4.11, 8.55], [5.3, 8.3, 8.21], [13.88, 4.3, 8.43], [8.19, -3.73, 8.53], [8.2, 4.18, 8.67], [8.09, 8.29, 8.36], [2.33, 0.25, 8.38], [2.51, 4.24, 8.42], [5.26, -3.81, 8.62], [5.16, 0.17, 8.46], [8.25, 0.09, 8.47], [11.44, 2.43, 10.8], [11.35, 6.52, 10.68], [5.04, 6.37, 10.62], [5.45, 10.48, 10.62], [8.28, -5.47, 10.59], [8.48, -1.68, 10.55], [7.46, 6.49, 10.96], [7.96, 10.26, 10.68], [2.4, 2.24, 10.23], [11.22, -1.71, 10.5], [4.87, -1.94, 10.73], [5.09, 2.06, 10.66], [8.16, 0.71, 10.83], [3.67, 8.1, 12.83], [6.63, 8.94, 12.85], [3.0, 5.33, 12.88], [5.91, 6.1, 12.93], [8.82, 6.9, 12.98], [2.29, 2.48, 12.76], [5.16, 3.33, 12.94], [8.06, 4.14, 12.96], [10.92, 4.84, 12.91], [1.63, -0.42, 12.89], [4.49, 0.47, 12.93], [7.27, 1.35, 12.92], [10.13, 2.01, 12.96], [13.04, 2.83, 12.9], [3.74, -2.39, 12.92], [6.61, -1.61, 12.88], [9.43, -0.79, 12.88], [5.84, -4.42, 12.92], [8.65, -3.59, 12.9], [8.02, -6.47, 12.87], [4.21, 6.52, 14.35], [7.1, 7.32, 14.37], [3.48, 3.69, 14.33], [6.36, 4.51, 14.4], [9.26, 5.3, 14.41], [2.79, 0.86, 14.33], [5.62, 1.69, 14.39], [8.5, 2.48, 14.4], [11.38, 3.25, 14.37], [7.8, 10.15, 14.35], [4.94, -1.17, 14.36], [7.78, -0.34, 14.34], [10.64, 0.43, 14.36], [4.94, 9.34, 14.33], [9.95, 8.15, 14.41], [7.06, -3.19, 14.36], [9.92, -2.4, 14.34], [12.09, 6.1, 14.35], [9.22, -5.23, 14.31], [5.65, 12.17, 14.33], [3.75, 8.14, 15.75], [6.61, 8.95, 15.76], [3.02, 5.31, 15.76], [5.89, 6.13, 15.79], [8.76, 6.93, 15.81], [2.31, 2.47, 15.74], [5.17, 3.29, 15.8], [8.04, 4.1, 15.82], [10.91, 4.9, 15.8], [1.6, -0.36, 15.76], [4.45, 0.46, 15.78], [7.31, 1.27, 15.8], [10.18, 2.07, 15.8], [13.06, 2.87, 15.77], [3.75, -2.38, 15.79], [6.6, -1.57, 15.78], [9.46, -0.77, 15.77], [5.9, -4.41, 15.79], [8.75, -3.6, 15.76], [8.04, -6.44, 15.76], [4.22, 6.53, 17.21], [7.09, 7.34, 17.23], [3.5, 3.69, 17.21], [6.38, 4.5, 17.24], [9.24, 5.31, 17.25], [2.79, 0.86, 17.21], [5.65, 1.67, 17.23], [8.52, 2.48, 17.24], [11.39, 3.29, 17.23], [7.8, 10.17, 17.21], [4.95, -1.16, 17.23], [7.8, -0.36, 17.22], [10.67, 0.45, 17.21], [4.95, 9.36, 17.21], [9.96, 8.14, 17.24], [7.09, -3.19, 17.22], [9.95, -2.38, 17.2], [12.11, 6.12, 17.22], [9.24, -5.22, 17.2], [5.66, 12.2, 17.21], [3.76, 8.16, 18.64], [6.62, 8.96, 18.66], [3.04, 5.32, 18.64], [5.9, 6.12, 18.66], [8.76, 6.93, 18.68], [2.32, 2.48, 18.64], [5.18, 3.29, 18.67], [8.05, 4.1, 18.69], [10.92, 4.91, 18.68], [1.61, -0.36, 18.65], [4.47, 0.45, 18.67], [7.33, 1.27, 18.68], [10.2, 2.09, 18.67], [13.07, 2.89, 18.66], [3.76, -2.38, 18.66], [6.62, -1.57, 18.68], [9.48, -0.75, 18.64], [5.91, -4.4, 18.67], [8.77, -3.58, 18.65], [8.06, -6.42, 18.65], [3.89, 4.13, 2.38], [12.36, 0.03, 2.35], [6.76, 0.13, 2.45], [6.73, 4.22, 2.45], [6.74, 8.26, 2.34], [0.91, 0.09, 2.35], [9.52, 0.03, 2.4], [9.54, 4.17, 2.52], [9.6, 8.25, 2.43], [3.89, 0.16, 2.4], [12.37, 4.07, 2.42], [6.66, -3.98, 2.48], [9.52, -4.04, 2.4], [3.86, 6.18, 4.36], [12.42, 2.14, 4.4], [6.72, 2.15, 4.51], [6.72, 6.22, 4.41], [6.7, 10.27, 4.37], [0.95, 2.16, 4.39], [9.54, 2.16, 4.53], [9.58, 6.22, 4.5], [3.8, -1.86, 4.49], [3.86, 2.16, 4.41], [6.71, -5.94, 4.47], [6.71, -1.88, 4.53], [9.6, -1.92, 4.47], [3.89, 8.24, 6.29], [12.39, 4.25, 6.52], [6.75, 4.18, 6.56], [6.73, 8.28, 6.33], [0.94, 0.2, 6.39], [9.6, -3.86, 6.45], [9.6, 4.21, 6.58], [9.57, 8.29, 6.46], [3.82, 0.18, 6.42], [3.9, 4.19, 6.44], [6.7, -3.84, 6.54], [6.72, 0.15, 6.53], [9.61, 0.14, 6.44], [12.46, 2.35, 8.49], [6.74, -5.81, 8.53], [6.7, 6.21, 8.55], [6.68, 10.38, 8.43], [0.94, 2.31, 8.41], [9.72, -1.81, 8.48], [9.59, 6.35, 8.4], [3.74, -1.85, 8.54], [3.88, 2.19, 8.42], [3.94, 6.22, 8.42], [6.69, -1.78, 8.56], [6.81, 2.06, 8.75], [9.7, 2.13, 8.41], [12.56, 4.47, 10.58], [6.86, -3.47, 10.59], [6.62, 8.39, 10.19], [0.86, 0.45, 10.46], [9.85, -3.7, 10.5], [10.26, 0.36, 10.53], [9.39, 8.14, 10.57], [3.5, 0.12, 10.47], [3.87, 4.17, 10.54], [4.1, 8.5, 10.22], [6.15, -0.07, 10.62], [6.56, 4.24, 10.65], [9.38, 5.27, 10.71], [8.88, 2.84, 10.73]]}, "notes_on_the_results": {"doubts": ["For the Al interstitial, at the interface: its route along [001] passes a form with an atom on another element's site, and such routes weren't sought systematically.", "For the Al interstitial, at the interface: its route along [1-10] passes a form with an atom on another element's site, and such routes weren't sought systematically.", "For the Al interstitial, in the perfect crystal: its lowest form has an atom on another element's site, and might come apart."]}, "run_times": ["search for forms and paths on the learned potential PET-MAD (297 atoms): 21,548 s on 16 vCPUs (Intel Xeon).", "r²SCAN relaxations of forms, paths and saddles in the DFT code, 27 runs (297 atoms): 1,005 to 17,000 s each on 16 vCPUs (AMD EPYC, AMD EPYC 9755, Intel Xeon, Intel Xeon 6975P-C).", "search for forms and paths on the learned potential PET-MAD, 17 runs (129 to 297 atoms): 4 to 7,460 s each on 8 vCPUs (AMD EPYC, Intel Xeon).", "r²SCAN single point, with a search for lower electronic states, in the DFT code, 14 runs (297 atoms): 92 to 125 s each on one H100.", "PBEsol stresses of the perfect crystal, for its lattice, in the DFT code (2 atoms): 5 s on 16 vCPUs (AMD EPYC).", "PBEsol single point, with a search for lower electronic states, in the DFT code, 2 runs (297 atoms): 43 to 48 s each on one H100.", "RPBE stresses of the perfect crystal, for its lattice, in the DFT code (2 atoms): 7 s on 16 vCPUs (AMD EPYC).", "RPBE single point, with a search for lower electronic states, in the DFT code, 2 runs (297 atoms): 50 to 52 s each on one H100.", "r²SCAN single point, with a search for lower electronic states, in the DFT code, 8 runs (128 to 296 atoms): 30 to 91 s each on one H200.", "PBEsol single point, with a search for lower electronic states, in the DFT code, 4 runs (128 to 296 atoms): 17 to 43 s each on one H200.", "RPBE single point, with a search for lower electronic states, in the DFT code, 4 runs (128 to 296 atoms): 18 to 45 s each on one H200.", "r²SCAN relaxations of forms, paths and saddles in the DFT code, 19 runs (129 atoms): 183 to 2,455 s each on 8 vCPUs (AMD EPYC, Intel Xeon)."]}